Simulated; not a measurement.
{"formula": "CuSbTe", "space_group": "Pnma", "property": "band gap", "method": {"name": "HSE06, without phonons or spin–orbit coupling, but for the values that name the coupling", "program": "dft", "known_error": "In our tests on 80 compounds of Cu or Ag, HSE06 missed the measured gap by 0.35 eV on average, and was usually too narrow."}, "notes": ["HSE06's band edges were sought on its k-mesh, at points where the ground state's bands lie at or near their edges, and where its own levels pointed to a narrower gap. So a place that symmetry doesn't fix is usually taken from those bands, and is only rough.", "The change that spin–orbit coupling makes to the gap is from HSE06 made self-consistent with it.", "Coordinates of k are in the reciprocal axes of the conventional cell.", "The remaining notes are on the crystal's structure and ground state.", "r²SCAN+rVV10 puts Cu's and Ag's filled d levels too high, so such a compound's gap is typically 0.6 to 1.1 eV too narrow, and can close."], "caution": "Some of these results are doubtful; see the notes after them.", "values": {"band_gap_eV": 0.33, "gap_type": "indirect", "valence_top_at": "Γ", "conduction_bottom_at": "near k = (0, 0, 0.36)", "least_direct_gap_eV": 0.53, "least_direct_gap_at": "Γ", "band_gap_with_spin_orbit_eV": 0.08, "least_direct_gap_with_spin_orbit_eV": 0.26}, "structure": {"cell": {"a": 12.854, "b": 4.302, "c": 6.067}, "sites": [["Cu", "4c", 0.1763, 0.25, 0.0892], ["Sb", "4c", 0.0218, 0.25, 0.3492], ["Te", "4c", 0.3265, 0.25, 0.365]], "relaxed_in": "r²SCAN+rVV10", "starting_structure": "a guess, made by putting other elements into another crystal's structure, and relaxing or resizing it with learned potentials"}, "ground_state": {"method": "r²SCAN+rVV10", "program": "dft", "energy_above_hull_meV_per_atom": 20, "band_gap_eV": 0.0, "band_gap_with_spin_orbit_eV": 0.0, "magnetic_order": "none"}, "notes_on_the_results": {"notes": ["In so narrow a gap the coupling may have inverted the bands, which this calculation doesn't check."]}, "run_times": {"this_property": ["HSE06 single point with band energies, 6 runs (12 atoms): from 33 s (18 k-points, bands at 5 k-points) to 97 s (64 k-points, bands at 4 k-points) on 16 vCPUs (AMD EPYC), summing to 5.1 min.", "HSE06 single point, 3 runs (12 atoms): from 52 s (18 k-points) to 2.8 min (64 k-points) on 16 vCPUs (AMD EPYC), summing to 4.6 min.", "HSE06+SOC single point with band energies, 4 runs (12 atoms, 30 k-points): from 11 min (bands at 1 k-point) to 20 min (bands at 5 k-points) on 16 vCPUs (AMD EPYC), summing to 70 min.", "Together these used 21 vCPU-hours."]}}